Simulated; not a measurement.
{"series": "Adsorption of the compounds M(NMe2)4 on θ-TaN(0001), with a full layer of NH in the places of the next N", "what_changes": "the central atom M", "about": "These values are gathered from the members' own records, and the series may have further members that aren't given here. A pair of members is compared in the methods that have both. The methods disagree on it if two put it in opposite orders, each by more than any stated margin, and it's otherwise too close to tell if one is within that margin. Signs are counted likewise. A percentage is null where the mean size is within the margin. Agreement between methods doesn't show that they're right.", "quantities": [{"quantity": "adsorption energy, in eV", "methods_and_checks": ["Plane-wave PAW DFT, with one adsorbate in a periodic slab's cell. A learned potential proposed the poses, r²SCAN+rVV10 relaxed the best, and the other functionals took its lowest structure, which they relaxed again on metals and left as it was elsewhere, so another form may be lower in them. Each value is for the lowest structure found in which the adsorbate stays whole, counted from the clean slab and the free adsorbate, and is negative for binding. A member that reacted in every start, or in effect in its lowest structure, is missing. Reactions weren't searched for and no barrier was calculated, so a member with no remark on a lower product may be only metastable too. Members can also differ in their cell, as each one's coverage shows, and unlike surfaces in their slab's thickness and in how fully they're ended."], "members": [{"member": "Ti(NMe2)4", "note": "1.1 per nm²; no bond to the surface; without the slab its periodic images attract it by 0.07 eV in r²SCAN+rVV10; its class is unchecked against measurements", "r²SCAN+rVV10": -0.89, "rev-vdW-DF2": -0.75, "vdW-DF2": -0.79}, {"member": "Sn(NMe2)4", "note": "1.1 per nm²; hydrogen-bonded; without the slab its periodic images attract it by 0.08 eV in r²SCAN+rVV10; its class is unchecked against measurements", "r²SCAN+rVV10": -0.93, "rev-vdW-DF2": -0.77, "vdW-DF2": -0.82}, {"member": "Hf(NMe2)4", "note": "1.1 per nm²; no bond to the surface; without the slab its periodic images attract it by 0.09 eV in r²SCAN+rVV10; its class is unchecked against measurements", "r²SCAN+rVV10": -0.97, "rev-vdW-DF2": -0.8, "vdW-DF2": -0.83}], "agreement": {"margin": 0.05, "all methods": {"on_each_member's_sign": {"agree": 3, "disagree": 0}, "on_each_pair's_order": {"agree": 0, "disagree": 0, "too_close_to_tell": 3}}, "rev-vdW-DF2 against r²SCAN+rVV10": {"on_each_member's_sign": {"agree": 3, "disagree": 0}, "on_each_pair's_order": {"agree": 0, "disagree": 0, "too_close_to_tell": 3}, "mean_difference": 0.157, "mean_absolute_difference_as_percent_of_the_mean_size": 16.8, "mean_absolute_difference_in_changes_between_members_as_percent_of_their_mean_size": 37.5}, "vdW-DF2 against r²SCAN+rVV10": {"on_each_member's_sign": {"agree": 3, "disagree": 0}, "on_each_pair's_order": {"agree": 0, "disagree": 0, "too_close_to_tell": 3}, "mean_difference": 0.117, "mean_absolute_difference_as_percent_of_the_mean_size": 12.5, "mean_absolute_difference_in_changes_between_members_as_percent_of_their_mean_size": 50.0}}}]}